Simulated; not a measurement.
{"subject": "Segregation of Re to the Σ19 (116)[1-10] symmetric tilt boundary of Mo (bcc)", "series": ["Guests at the Σ19 (116)[1-10] symmetric tilt boundary of Mo (bcc), in which the guest changes", "Re at the grain boundaries of Mo (bcc), in which the boundary changes", "Re at the Σ19 (116)[1-10] symmetric tilt boundary of bcc metals, in which the host changes"], "method": "Plane-wave PAW r²SCAN, at a cutoff of 450 eV, with no spin–orbit coupling, zero-point energy or entropy. The periodic cell has 108 sites and one guest for every 0.61 nm² of the boundary, 8.2 Å from its images. Its size is fixed, and its second boundary, whose atoms are held, is 14.1 Å away. The learned potential PET-MAD proposed forms at the boundary from 30 starts. r²SCAN relaxed 7 of those forms, mostly the likeliest to be lowest. The perfect crystal, in a cell of 128 sites, was searched likewise. The starts had the guest both on sites and in holes, and an atom that it replaces goes to the perfect crystal. A guest beside a vacancy wasn't tried, and a large one may lie lower there. Relaxations ran to 0.015 eV/Å, looser than the program's default, on 6 k-points with a Gaussian smearing of 0.25 eV. Each energy is a single point on 32 k-points, at a smearing of 0.15 eV, with a search for lower electronic states, extrapolated to no smearing. In those the program solves a few k-points and interpolates to the rest, which isn't its default, and the search's trials take a coarser mesh. The other cells' meshes are about as dense. The other methods are such single points on r²SCAN's lowest structures, scaled to their own volume of Mo: PBEsol (330 eV, lengths × 0.9932) and RPBE (330 eV, lengths × 1.008). Neighbours are an element's atoms up to 1.25 times as far as its nearest. A segregation energy is a form's energy less that of the guest's lowest form in the perfect crystal, so a negative one means that the boundary binds it. Whether the guest would dissolve or precipitate isn't tested.", "known_errors": "In our tests on 14 cases in metals, twice the area moved the lowest segregation energy by 0.04 eV on average (6% of the mean size, and at most 0.20 eV), and the change in the work of separation by 0.05 eV on average (5% of the mean size, and at most 0.39 eV). Harder searches on other potentials found a form over 0.05 eV lower, in the bulk or at the boundary, in none of 40 random cases, and on the faces in 1 of 40.", "lab_check": "This sort missed its lab check, of segregation energies in metals. Differences between guests' enthalpies in one metal were off by 0.43 eV, or 139% of their measured size. The median of three of our higher-energy boundaries stood for a polycrystal. Ours is the lowest site's energy at 0 K, while a measurement is made hot, and averages over many sites.", "clean_boundary": {"method": "r²SCAN", "crystal": "bcc", "sigma": 19, "disorientation_deg": 26.53, "energy_J_m2": 2.155, "excess_volume_A": 0.3, "work_of_separation_J_m2": 4.65, "roomiest_hole_radius_A": 2.23, "roomiest_hole_radius_in_the_bulk_A": 1.76, "repeat_in_coincidence_cells": 1, "found_by": "A search of 2,052 trials on interatomic potentials, ranked by the learned PET-MAD, varied the grains' slide, the boundary's number of atoms and its repeat, at the crystal's composition. r²SCAN relaxed the lowest candidates, and this is the lowest of those that ended soundly, or the simplest that ties with it. Another form lies within 3% of its energy."}, "in_the_perfect_crystal": [{"form": "in place of Mo", "r²SCAN": {"site_without_the_guest": {"neighbours": "14 Mo at a mean 2.91 Å", "Voronoi_volume_A3": 15.6}, "guest_to_neighbours_A": {"Mo": [2.72, 2.72, 2.72, 2.73, 2.73, 2.73, 2.73, 2.73, 3.14, 3.14, 3.14, 3.14, 3.14, 3.14]}, "guest_Voronoi_volume_A3": 15.6, "largest_move_of_the_host_A": 0.01, "guest_Bader_charge_e": -0.83}}], "at_the_boundary": [{"form": "in place of Mo, 0.5 Å from the plane (the tightest site)", "such_places_per_nm2": 3.27, "r²SCAN": {"site_without_the_guest": {"neighbours": "11 Mo at a mean 2.75 Å", "Voronoi_volume_A3": 14.7}, "guest_to_neighbours_A": {"Mo": [2.54, 2.57, 2.59, 2.63, 2.63, 2.63, 2.64, 2.83, 2.89, 3.1, 3.1]}, "guest_Voronoi_volume_A3": 14.5, "largest_move_of_the_host_A": 0.05, "guest_Bader_charge_e": -0.93, "segregation_energy_eV": -0.51}}, {"form": "in place of Mo, 0.9 Å from the plane", "such_places_per_nm2": 3.27, "r²SCAN": {"site_without_the_guest": {"neighbours": "11 Mo at a mean 2.79 Å", "Voronoi_volume_A3": 15.7}, "guest_to_neighbours_A": {"Mo": [2.54, 2.6, 2.63, 2.63, 2.63, 2.63, 2.73, 2.79, 2.93, 3.16, 3.16]}, "guest_Voronoi_volume_A3": 15.2, "largest_move_of_the_host_A": 0.1, "guest_Bader_charge_e": -0.88, "segregation_energy_eV": -0.41}}, {"form": "in place of Mo, 1.9 Å from the plane", "such_places_per_nm2": 3.27, "r²SCAN": {"site_without_the_guest": {"neighbours": "13 Mo at a mean 2.88 Å", "Voronoi_volume_A3": 15.7}, "guest_to_neighbours_A": {"Mo": [2.59, 2.62, 2.64, 2.65, 2.68, 2.68, 2.75, 2.86, 3.0, 3.17, 3.17]}, "guest_Voronoi_volume_A3": 15.5, "largest_move_of_the_host_A": 0.04, "guest_Bader_charge_e": -0.77, "segregation_energy_eV": -0.24}}, {"form": "in place of Mo, 3.1 Å from the plane", "such_places_per_nm2": 3.27, "r²SCAN": {"site_without_the_guest": {"neighbours": "13 Mo at a mean 2.89 Å", "Voronoi_volume_A3": 15.9}, "guest_to_neighbours_A": {"Mo": [2.64, 2.7, 2.71, 2.71, 2.74, 2.75, 2.75, 2.77, 3.12, 3.12, 3.14, 3.14, 3.16]}, "guest_Voronoi_volume_A3": 15.8, "largest_move_of_the_host_A": 0.03, "guest_Bader_charge_e": -0.83, "segregation_energy_eV": -0.17}}, {"form": "in place of Mo, 2.6 Å from the plane", "such_places_per_nm2": 3.27, "r²SCAN": {"site_without_the_guest": {"neighbours": "13 Mo at a mean 2.90 Å", "Voronoi_volume_A3": 16.3}, "guest_to_neighbours_A": {"Mo": [2.62, 2.73, 2.73, 2.74, 2.75, 2.76, 2.79, 2.81, 3.09, 3.09, 3.15, 3.15, 3.19]}, "guest_Voronoi_volume_A3": 16.1, "largest_move_of_the_host_A": 0.04, "guest_Bader_charge_e": -0.82, "segregation_energy_eV": -0.16}}, {"form": "in place of Mo, 2.3 Å from the plane", "such_places_per_nm2": 3.27, "r²SCAN": {"site_without_the_guest": {"neighbours": "13 Mo at a mean 2.89 Å", "Voronoi_volume_A3": 16.2}, "guest_to_neighbours_A": {"Mo": [2.62, 2.64, 2.64, 2.65, 2.7, 2.7, 2.81, 2.9, 3.04, 3.17, 3.17, 3.19, 3.2]}, "guest_Voronoi_volume_A3": 16.0, "largest_move_of_the_host_A": 0.06, "guest_Bader_charge_e": -0.72, "segregation_energy_eV": -0.15}}, {"form": "in place of Mo, 1.0 Å from the plane (the roomiest site)", "such_places_per_nm2": 3.27, "r²SCAN": {"site_without_the_guest": {"neighbours": "11 Mo at a mean 2.99 Å", "Voronoi_volume_A3": 19.6}, "guest_to_neighbours_A": {"Mo": [2.61, 2.64, 2.69, 2.69, 2.86, 2.91, 3.08, 3.08, 3.15, 3.21, 3.21]}, "guest_Voronoi_volume_A3": 18.4, "largest_move_of_the_host_A": 0.24, "guest_Bader_charge_e": -0.68, "segregation_energy_eV": 0.13}}], "lowest_form": {"segregation_energy_eV": {"r²SCAN": -0.51, "PBEsol": -0.48, "RPBE": -0.48}, "agreement": "The methods agree on the sign. In r²SCAN, PBEsol and RPBE the boundary binds the guest. They span 0.03 eV, or 6% of the largest."}, "cohesion": {"method": "The cell is parted at the weakest cut that was found for the clean boundary (others may be as weak) by 13 Å of vacuum, with a dipole correction, and relaxed. The change in the work of separation is the guest's energy on the faces less that in its lowest form at the boundary (Rice and Wang's measure), so a positive one strengthens it and a negative one embrittles it. This is ideal brittle parting, with no plasticity, and it matters only as far as the guest gathers there. r²SCAN relaxed 4 of the potential's forms on the faces. Some places that would also draw an added Mo atom out of the perfect crystal aren't counted for an added guest.", "lab_check": "This sort passed its lab check, of the sign of a guest's effect on cohesion in metals. Most of those measurements are loose, and the size of the change is unchecked.", "with_the_guest_in_its_lowest_form_on_or_just_under_either_face": {"form": "in place of Mo, 2.3 Å beneath the outermost plane of a face", "r²SCAN": {"site_without_the_guest": {"neighbours": "13 Mo at a mean 2.88 Å", "Voronoi_volume_A3": 15.8}, "guest_to_neighbours_A": {"Mo": [2.53, 2.65, 2.65, 2.74, 2.75, 2.76, 2.76, 2.76, 3.15, 3.15]}, "guest_Voronoi_volume_A3": 15.6, "largest_move_of_the_host_A": 0.05, "guest_Bader_charge_e": -0.75, "change_in_work_function_eV": 0.0, "segregation_energy_eV": -0.16}, "change_in_work_of_separation_eV_per_guest": {"r²SCAN": 0.35, "PBEsol": 0.32, "RPBE": 0.33}, "at_this_coverage": {"r²SCAN": {"J_m2": 0.09, "percent_of_the_clean_work": 2.0}}, "agreement": "The methods agree on the sign. In r²SCAN, PBEsol and RPBE it raises the work of separation of the boundary. They span 0.03 eV, or 9% of the largest."}, "with_the_guest_left_where_that_cut_finds_it": {"form": "in place of Mo, in the outermost plane of a face", "r²SCAN": {"site_without_the_guest": {"neighbours": "5 Mo at a mean 2.65 Å"}, "guest_to_neighbours_A": {"Mo": [2.52, 2.53, 2.55, 2.55, 2.9]}, "largest_move_of_the_host_A": 0.03, "guest_Bader_charge_e": -0.76, "change_in_work_function_eV": 0.15, "segregation_energy_eV": 0.15}, "change_in_work_of_separation_eV_per_guest": {"r²SCAN": 0.67, "PBEsol": 0.61, "RPBE": 0.59}, "at_this_coverage": {"r²SCAN": {"J_m2": 0.18, "percent_of_the_clean_work": 3.8}}, "agreement": "The methods agree on the sign. In r²SCAN, PBEsol and RPBE it raises the work of this parting, which isn't the easiest. They span 0.08 eV, or 12% of the largest."}}, "structure": {"about": "The lowest form at the boundary, relaxed in r²SCAN, in Å, from the guest outwards. The boundary is normal to z.", "cell": [[4.456, 6.867, 0.0], [-4.456, 6.867, 0.0], [0.0, 0.0, 28.196]], "atoms": "Re 0.00 0.00 0.00; Mo 0.00 -1.89 1.69; Mo 0.00 -2.03 -1.57; Mo 0.00 2.55 0.48; Mo 2.21 0.29 -1.39; Mo -2.21 0.29 -1.39; Mo 2.23 0.37 1.36; Mo -2.23 0.37 1.36; Mo 0.00 0.64 -2.76; Mo 0.00 0.73 2.80; Mo -2.23 -2.16 0.00; Mo 2.23 -2.16 0.00; Mo 2.23 2.80 -2.11; Mo -2.23 2.80 -2.11; Mo 2.23 -1.48 3.22; Mo -2.23 -1.48 3.22; Mo -2.23 -1.60 -3.18; Mo 2.23 -1.60 -3.18; Mo 2.22 2.88 2.12; Mo -2.22 2.88 2.12; Mo 0.00 -4.29 0.52; Mo 0.00 3.13 -3.65; Mo 0.00 -1.22 -4.70; Mo 0.00 -1.11 4.77; Mo 2.23 0.98 -4.27; Mo -2.23 0.98 -4.27; Mo 0.00 3.23 3.71; Mo -2.23 1.08 4.29; Mo 2.23 1.08 4.29; Mo 0.00 4.84 -1.57; Mo 0.00 -3.64 3.73; Mo 0.00 -3.74 -3.66; Mo 0.00 4.99 1.69; Mo 0.00 1.32 -5.76; Mo 0.00 1.43 5.80; Mo -2.23 -3.28 5.25; Mo 2.23 -3.28 5.25; Mo -2.23 -3.38 -5.23; Mo 2.23 -3.38 -5.23; Mo 2.23 -0.85 -6.26; Mo -2.23 -0.85 -6.26; Mo -2.23 -0.74 6.30; Mo 2.23 -0.74 6.30; Mo 0.00 -6.13 2.81; Mo 0.00 -6.23 -2.78; Mo 0.00 -6.85 -0.02; Mo 0.00 5.65 -4.71; Mo 0.00 -3.03 -6.75; Mo 0.00 -2.91 6.80; Mo 0.00 5.76 4.77; Mo 0.00 3.84 -6.75; Mo 0.00 -0.49 -7.79; Mo 2.23 1.68 -7.30; Mo -2.23 1.68 -7.30; Mo 0.00 -0.37 7.84; Mo 0.00 3.95 6.80; Mo -2.23 1.80 7.35; Mo 2.23 1.80 7.35; Mo 0.00 -5.43 5.80; Mo 0.00 -5.54 -5.77; Mo 2.23 -2.66 -8.29; Mo -2.23 -2.66 -8.29; Mo -2.23 -2.55 8.33; Mo 2.23 -2.55 8.33; Mo 0.00 2.05 -8.84; Mo 0.00 2.15 8.86; Mo -2.23 -0.12 -9.33; Mo 2.23 -0.12 -9.33; Mo -2.23 -0.01 9.39; Mo 2.23 -0.01 9.39; Mo 0.00 -4.71 8.86; Mo 0.00 -2.21 9.82; Mo 0.00 6.38 -7.79; Mo 0.00 -2.31 -9.80; Mo 0.00 -4.82 -8.84; Mo 0.00 6.49 7.84; Mo 0.00 4.56 -9.80; Mo 0.00 4.65 9.82; Mo 0.00 0.25 -10.87; Mo 2.23 2.40 -10.38; Mo -2.23 2.40 -10.38; Mo 0.00 0.38 10.91; Mo -2.23 2.51 10.44; Mo 2.23 2.51 10.44; Mo -2.23 -1.96 -11.29; Mo 2.23 -1.96 -11.29; Mo -2.23 -1.86 11.32; Mo 2.23 -1.86 11.32; Mo 0.00 2.76 -11.97; Mo 0.00 2.85 11.99; Mo -2.23 0.65 -12.41; Mo 2.23 0.65 -12.41; Mo 0.00 -4.02 11.99; Mo 0.00 -4.11 -11.97; Mo 0.00 -6.49 10.91; Mo 0.00 -6.62 -10.87; Mo -2.23 0.80 12.53; Mo 2.23 0.80 12.53; Mo 0.00 -1.50 12.70; Mo 0.00 -1.60 -12.74; Mo 0.00 5.27 -12.74; Mo 0.00 5.36 12.70; Mo -2.23 3.06 -13.58; Mo 2.23 3.06 -13.58; Mo 0.00 0.94 14.09; Mo -2.23 -1.24 14.08; Mo 2.23 -1.24 14.08; Mo 0.00 -5.93 14.09"}, "run_times": ["relaxations with the learned potential PET-MAD, which propose the guest's sites, 3 runs (108 to 128 atoms): 49 to 101 s each on 16 vCPUs (AMD EPYC, Intel Xeon).", "r²SCAN relaxation, 19 runs (108 to 129 atoms): 177 to 2,148 s each on 8 vCPUs (AMD EPYC, Intel Xeon).", "r²SCAN single point, with a search for lower electronic states, in the DFT code, 3 runs (108 to 128 atoms): 340 to 767 s each on 16 vCPUs (AMD EPYC, Intel Xeon).", "r²SCAN single point, with a search for lower electronic states, in the DFT code, 2 runs (108 to 128 atoms): 40 to 53 s each on one H200.", "PBEsol stresses of the perfect crystal, for its lattice, in the DFT code (1 atoms): 5 s on 16 vCPUs (AMD EPYC).", "PBEsol single point, with a search for lower electronic states, in the DFT code, 3 runs (108 to 128 atoms): 26 to 40 s each on one H100.", "PBEsol single point, with a search for lower electronic states, in the DFT code, 2 runs (108 to 128 atoms): 21 s each on one H200.", "RPBE stresses of the perfect crystal, for its lattice, in the DFT code (1 atoms): 4 s on 16 vCPUs (AMD EPYC).", "RPBE single point, with a search for lower electronic states, in the DFT code, 2 runs (108 to 128 atoms): 21 to 23 s each on one H200.", "RPBE single point, with a search for lower electronic states, in the DFT code, 3 runs (108 to 128 atoms): 17 to 29 s each on one H100.", "r²SCAN single point, with a search for lower electronic states, in the DFT code, 9 runs (108 atoms): 34 to 79 s each on one H100.", "PBEsol single point, with a search for lower electronic states, in the DFT code, 2 runs (108 atoms): 432 to 914 s each on 8 vCPUs (AMD EPYC, Intel Xeon).", "RPBE single point, with a search for lower electronic states, in the DFT code, 2 runs (108 atoms): 381 to 703 s each on 8 vCPUs (AMD EPYC, Intel Xeon)."]}